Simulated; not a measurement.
{"property": "energy of a planar fault", "host": "SiC", "host_structure": "zinc-blende", "fault": "antiphase boundary on (1 1 0)", "condition": "2×10²⁰ free electrons per cm³", "series": ["The antiphase boundary on (1 1 0) in zinc-blende SiC, by free carriers"], "definition": "The energy is the excess over the perfect crystal, for each unit of the fault's area. The two elements change places across the boundary, so that as built like atoms bond, as many of each. As it relaxed, its two sides moved 0.4 Å sideways from the ideal structure's. The carriers have a uniform background of opposite charge in place of dopants, in the neutral crystal's lattice. The smearing weakens their binding, and a deep level can draw only on the carriers of this short cell.", "method": "r²SCAN, with plane waves and PAW, in a periodic cell of 76 atoms with no vacuum, and two boundaries in its 59 Å. Its structure was searched for in the unstrained neutral crystal. The learned potential PET-MAD relaxed 4 shaken starts, and 4 in cells doubled in the plane. r²SCAN relaxed the ideal structure, the potential's lowest and a shake of the best, with the atoms and the cell's third vector free. No atom was added or removed. The best was then shaken and relaxed again with the free carriers, so a quite different form that this favours would be missed. The plane waves faded out smoothly about a cutoff of 390 eV, with Gaussian smearing of 0.1 eV, and energies are taken to zero width. It was relaxed on 17×12×1 k-points, and its energy is on 33×23×2. The DFT code's search for lower electronic states ran on each final structure, and included magnetic ones. HSE06, PBEsol and LDA repeated it as single points on r²SCAN's structures, at 390, 390 and 390 eV. The structures were scaled by 1.000 for PBEsol and 0.994 for LDA, which brings the pure host to that functional's own volume. HSE06 took the coarser mesh, and its energies add r²SCAN's change from that to the finer one. There is no spin–orbit coupling, and no vibration or temperature. Neighbours are listed out to 2.30 Å, or to 1.22 times the nearest one's distance if that is more.", "known_errors": "Boundaries of this sort haven't been checked against measurements. Cells half as long again moved 14 faults' energies by 1.2 mJ/m² (0.5%) on average, and at most by 9 (2.5%). A search with about three times the starts changed none of 19 boundaries drawn at random. The effect of strain or of carriers hasn't been checked against measurements.", "fault_energy_mJ_per_m2": {"r2SCAN": 2267, "HSE06": 2184, "PBEsol": 2012, "LDA": 2076}, "agreement": "The methods agree on the sign. They span 255, or 12% of their mean size.", "at_the_fault_r2SCAN": {"energy_for_each_cell_of_the_plane_meV": 1898.9, "area_of_that_cell_ang2": 13.42, "on_the_coarser_mesh_mJ_per_m2": 2267, "expansion_along_the_normal_ang": 0.09, "nearest_inequivalent_atoms": [{"element": "C", "height_ang": -5.45, "neighbours_ang": "2 Si at 1.881, 2 Si at 1.886"}, {"element": "Si", "height_ang": -5.43, "neighbours_ang": "3 C at 1.887, 1 C at 1.899"}, {"element": "Si", "height_ang": -3.91, "neighbours_ang": "1 C at 1.866, 1 C at 1.880, 2 C at 1.886"}, {"element": "C", "height_ang": -3.88, "neighbours_ang": "2 Si at 1.886, 2 Si at 1.899"}, {"element": "C", "height_ang": -2.4, "neighbours_ang": "2 Si at 1.868, 2 Si at 1.883"}, {"element": "Si", "height_ang": -2.32, "neighbours_ang": "2 C at 1.883, 1 C at 1.900, 1 C at 1.926"}, {"element": "Si", "height_ang": -0.87, "neighbours_ang": "1 C at 1.869, 2 C at 1.894, 1 Si at 2.291"}, {"element": "C", "height_ang": -0.74, "neighbours_ang": "1 C at 1.638, 2 Si at 1.894, 1 Si at 1.926"}]}, "perfect_crystal_r2SCAN": {"space_group": "F-43m (216)", "unstrained_cell_to_which_the_indices_refer": {"a_ang": 4.356, "b_ang": 4.356, "c_ang": 4.356, "alpha": 90.0, "beta": 90.0, "gamma": 90.0}, "bulk_modulus_at_fixed_shape_and_sites_GPa": 227, "unstrained_gap_eV": 1.72, "atoms": [{"element": "Si", "neighbours_ang": "4 C at 1.886", "bader_charge_e": 2.89}, {"element": "C", "neighbours_ang": "4 Si at 1.886", "bader_charge_e": -2.89}]}, "structure_r2SCAN": {"space_group": "Pmma (51)", "cell_ang": [[3.08, 0.0, 0.0], [0.0, 4.356, 0.0], [0.0, 0.0, 58.709]], "atoms_ang": ["Si 1.540 2.387 0.680", "C 0.000 3.476 0.680", "Si 0.000 0.209 2.220", "C 1.540 1.298 2.220", "Si 1.540 2.387 3.759", "C 0.000 3.476 3.762", "Si 0.000 0.209 5.302", "C 1.540 1.298 5.298", "Si 1.540 2.387 6.836", "C 0.000 3.476 6.846", "Si 0.000 0.211 8.389", "C 1.540 1.298 8.371", "Si 1.540 2.387 9.905", "C 0.000 3.474 9.941", "Si 0.000 0.214 11.493", "C 1.540 1.295 11.419", "Si 1.540 2.376 12.944", "C 0.000 3.470 13.073", "C 0.000 -0.201 14.561", "Si 1.540 0.894 14.691", "C 1.540 1.974 16.216", "Si 0.000 3.055 16.141", "C 0.000 -0.205 17.693", "Si 1.540 0.882 17.730", "C 1.540 1.971 19.263", "Si 0.000 3.058 19.246", "C 0.000 -0.207 20.788", "Si 1.540 0.883 20.798", "C 1.540 1.971 22.336", "Si 0.000 3.060 22.332", "C 0.000 -0.207 23.873", "Si 1.540 0.882 23.875", "C 1.540 1.971 25.415", "Si 0.000 3.060 25.414", "C 0.000 -0.207 26.954", "Si 1.540 0.882 26.955", "C 1.540 1.971 28.494", "Si 0.000 3.060 28.494", "C 0.000 -0.207 30.035", "Si 1.540 0.882 30.034", "C 1.540 1.971 31.574", "Si 0.000 3.060 31.575", "C 0.000 -0.207 33.116", "Si 1.540 0.882 33.114", "C 1.540 1.971 34.653", "Si 0.000 3.060 34.657", "C 0.000 -0.207 36.201", "Si 1.540 0.883 36.191", "C 1.540 1.971 37.726", "Si 0.000 3.058 37.743", "C 0.000 -0.205 39.296", "Si 1.540 0.882 39.259", "C 1.540 1.974 40.773", "Si 0.000 3.055 40.848", "C 0.000 -0.201 42.428", "Si 1.540 0.894 42.298", "Si 1.540 2.376 44.045", "C 0.000 3.470 43.915", "Si 0.000 0.214 45.496", "C 1.540 1.295 45.570", "Si 1.540 2.387 47.084", "C 0.000 3.474 47.047", "Si 0.000 0.211 48.600", "C 1.540 1.298 48.617", "Si 1.540 2.387 50.153", "C 0.000 3.476 50.143", "Si 0.000 0.209 51.687", "C 1.540 1.298 51.691", "Si 1.540 2.387 53.230", "C 0.000 3.476 53.227", "Si 0.000 0.209 54.768", "C 1.540 1.298 54.769", "Si 1.540 2.387 56.309", "C 0.000 3.476 56.309", "Si 0.000 0.209 57.849", "C 1.540 1.298 57.849"]}, "notes_on_the_results": {"doubts": ["In HSE06 the DFT code warned of excitonic_instability. That is a numerical caution on a cell with little or no gap, and not a finding."]}, "run_times": ["r²SCAN relaxation of the perfect crystal, in the DFT code (2 atoms): 8 s on 8 vCPUs (AMD EPYC).", "a search of a boundary's structures on the learned potential PET-MAD (76 atoms): 56 s on 16 vCPUs (AMD EPYC).", "r²SCAN relaxation of a fault, with single points of it and of the perfect crystal, in the DFT code (76 atoms): 662 s on 16 vCPUs (AMD EPYC).", "r²SCAN relaxation of a fault under its strain or carriers, with single points of it and of the perfect crystal, in the DFT code, in which at least one calculation stopped for want of memory (76 atoms): 1,729 s on 16 vCPUs (AMD EPYC).", "HSE06 single points on r²SCAN's structures, in the DFT code (76 atoms): 776 s on 32 vCPUs (Intel Xeon).", "PBEsol search for the perfect crystal's volume, in the DFT code (2 atoms): 3 s on 8 vCPUs (AMD EPYC).", "PBEsol single points on r²SCAN's structures, in the DFT code (76 atoms): 332 s on 32 vCPUs (Intel Xeon).", "PBEsol single points on r²SCAN's structures, in the DFT code (76 atoms): 914 s on 16 vCPUs (Intel Xeon).", "LDA search for the perfect crystal's volume, in the DFT code (2 atoms): 4 s on 8 vCPUs (AMD EPYC).", "LDA single points on r²SCAN's structures, in the DFT code (76 atoms): 362 s on 32 vCPUs (Intel Xeon).", "LDA single points on r²SCAN's structures, in the DFT code (76 atoms): 402 s on 16 vCPUs (Intel Xeon)."]}